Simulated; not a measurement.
{"formula": "PdHfSe2", "space_group": "P2_1/c", "property": "Bader charges", "method": {"name": "r²SCAN+rVV10, with Bader's analysis of the density", "program": "our DFT code", "known_error": "In our tests on over 100 crystals, our DFT code's and VASP's mean charges of an element differed by 0.01 e in the median, and by about 0.3 e at most, in perchlorates, where our DFT code's match a calculation with all the electrons."}, "notes": ["Sites are numbered by element in the order of the structure's list, and are given only where an element's atoms differ by 0.05 e or more.", "A Bader charge is not an oxidation state: in a salt it's usually smaller, and in an alloy it also counts how the atoms share the space.", "Our own script averages the atoms' charges, and gives any maximum of the density on a bond between two like atoms of a non-metal or metalloid to those atoms.", "The values leave out spin–orbit coupling."], "caution": "The crystal's structure or ground state is in some doubt; see the notes after the results.", "values": {"mean_charges_e": {"Pd": -0.39, "Hf": 1.95, "Se": -0.78}, "charges_of_unlike_sites_e": {"Se1": -0.83, "Se2": -0.73}, "mean_basin_volumes_Å3": {"Pd": 19.1, "Hf": 13.3, "Se": 30.2}}, "structure": {"cell": {"a": 7.533, "b": 6.714, "c": 8.279, "beta": 117.64}, "sites": [["Pd", "4e", 0.1126, 0.1634, 0.0598], ["Hf", "4e", 0.0476, 0.5495, 0.8156], ["Se", "4e", 0.2236, 0.7048, 0.1688], ["Se", "4e", 0.318, 0.2324, 0.3955]], "relaxed_in": "r²SCAN+rVV10", "starting_structure": "a guess, made by putting other elements into a known structure and scaling its cell"}, "ground_state": {"method": "r²SCAN+rVV10", "program": "our DFT code", "energy_above_hull_meV_per_atom": 170, "magnetic_order": "none"}, "notes_on_the_results": {"notes": ["The remaining notes are on the crystal's structure and ground state.", "At its size, the gap in r²SCAN+rVV10 is typically 20 to 40% too narrow, by our tests, and can be under half the real one."]}, "run_times": {"this_property": ["Our DFT code, r²SCAN+rVV10 single point with Bader charges (16 atoms, 120 k-points): 29 s on 16 vCPUs (AMD EPYC)."]}}